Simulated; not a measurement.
{"property": "segregation of a dopant, solute or vacancy to a planar fault", "host": "InP", "host_structure": "zinc-blende", "fault": "coherent twin boundary on (1 1 1)", "guest": "interstitial Li, at a charge of +1", "series": ["Interstitials at the coherent twin boundary on (1 1 1) in zinc-blende InP"], "definition": "A segregation energy is that of the cell with the guest at a site, less that with it at the reference, 7.3 Å from the fault's middle. A negative one means that the fault binds the guest. The twin is a rotated one, which keeps the crystal's polarity. The cell has a uniform background of opposite charge, and no free carriers. The record is for this charge alone, which needn't be the stable one. The fault is polar: in r²SCAN an electron's potential energy steps by +0.015 eV across it, as the height rises towards the cation face. So a positive guest lies 0.015 eV higher anywhere below the fault, until free carriers screen the step. Its energies are shifted to count from the crystal on the other side, with the repeated cell's own field taken out. Every method takes r²SCAN's step, so they agree more than they otherwise would. ", "method": "r²SCAN in VASP 6.6.1, with plane waves and PAW, in a fixed periodic cell of 240 sites, in which the faults lie 17 Å apart and the guest 14.6 Å from its images. The learned potential PET-MAD, which knows no charge, relaxed 25 starts, in the empty spheres and bonds near the fault and far from it. r²SCAN relaxed every atom from 18 starts, among them the potential's lowest forms, shaken and without symmetry. It took the PAW files P, In and Li_sv, and our own optimiser moved the atoms. Any Bader charges are critic2's, on VASP's grid, and any moments are within the PAW spheres. The plane waves had a cutoff of 520 eV, with Gaussian smearing of 0.01 eV, and energies are taken to zero width. The k-mesh was 2×2×1, shifted off Γ. Each final structure was run with and without spin, unless it had closed shells and a gap of over 0.4 eV, and the lower state kept. HSE06 and PBEsol repeated the main sites as single points on r²SCAN's structures, at 520 and 520 eV. The structures were scaled by 0.998 for PBEsol, which brings the pure host to that functional's own volume. HSE06 began from r²SCAN's spin, at the one k-point (¼, ¼, ¼) and with a coarser grid for the orbitals, and its energies add r²SCAN's change from those to its own mesh and grid. There is no spin–orbit coupling, and no vibration or temperature. Neighbours are listed out to 3.14 Å, or to 1.22 times the nearest one's distance if that is more. The clean fault's and the perfect crystal's values are from smaller cells, with their own meshes and cutoffs. VASP's warning BRMIX is harmless where it comes from starting a charged cell with neutral atoms' densities.", "known_errors": "No segregation energy has been checked against a measurement. Wider or longer cells moved ten guests' energies by 0.003 eV (3%) on average, and at most by 0.019. A search with about three times the starts, and harder shakes, changed one of 32 cases drawn at random by over 0.01 eV: an interstitial H, by 0.08. None of those guests had a lone pair. Any checks and tests that are quoted were made in another program, our DFT code, on like cells. On 33 cases in semiconductors, the two programs' segregation energies differed on average by 0.005 eV (2%) in r²SCAN and 0.004 (2%) in HSE06, and at most by 0.04 of 1.5 eV.", "segregation_energy_on_the_lowest_site_found_in_the_fault's_own_layers_eV": {"r2SCAN": 0.006, "HSE06": 0.007, "PBEsol": 0.005}, "agreement": "Every method is within 0.01 of zero.", "lowest_site_near_the_fault": {"height_ang": 3.86, "segregation_energy_eV": {"r2SCAN": -0.004, "HSE06": -0.004, "PBEsol": -0.005}}, "sites": [{"height_ang": 0.41, "segregation_energy_eV": {"r2SCAN": 0.196}, "r2SCAN": {"neighbours_ang": "3 P at 2.552, 3 In at 3.065, 3 In at 3.075", "bader_charge_e": 0.9, "gap_on_a_mesh_that_misses_the_band_edges_eV": 1.61}}, {"height_ang": -3.01, "segregation_energy_eV": {"r2SCAN": 0.006, "HSE06": 0.007, "PBEsol": 0.005}, "r2SCAN": {"neighbours_ang": "3 P at 2.549, 1 P at 2.553, 2 In at 3.058, 4 In at 3.064", "bader_charge_e": 0.9, "gap_on_a_mesh_that_misses_the_band_edges_eV": 1.61}}, {"height_ang": 3.02, "segregation_energy_eV": {"r2SCAN": 0.507}, "r2SCAN": {"neighbours_ang": "1 In at 2.757, 3 In at 2.763, 3 P at 2.916, 3 P at 2.924", "bader_charge_e": 0.9, "gap_on_a_mesh_that_misses_the_band_edges_eV": 1.6}}, {"height_ang": -3.83, "segregation_energy_eV": {"r2SCAN": 0.523}, "r2SCAN": {"neighbours_ang": "1 In at 2.744, 3 In at 2.770, 3 P at 2.896, 3 P at 2.946", "bader_charge_e": 0.9, "gap_on_a_mesh_that_misses_the_band_edges_eV": 1.6}}, {"height_ang": 3.86, "segregation_energy_eV": {"r2SCAN": -0.004, "HSE06": -0.004, "PBEsol": -0.005}, "r2SCAN": {"neighbours_ang": "4 P at 2.550, 6 In at 3.061", "bader_charge_e": 0.9, "gap_on_a_mesh_that_misses_the_band_edges_eV": 1.61}}, {"height_ang": 6.44, "segregation_energy_eV": {"r2SCAN": 0.516}, "r2SCAN": {"neighbours_ang": "3 In at 2.760, 1 In at 2.765, 6 P at 2.921", "bader_charge_e": 0.9, "gap_on_a_mesh_that_misses_the_band_edges_eV": 1.6}}, {"height_ang": -6.46, "segregation_energy_eV": {"r2SCAN": 0.016}, "r2SCAN": {"neighbours_ang": "1 P at 2.541, 3 P at 2.555, 3 In at 3.052, 3 In at 3.069", "bader_charge_e": 0.9, "gap_on_a_mesh_that_misses_the_band_edges_eV": 1.61}}, {"height_ang": 7.29, "role": "the reference", "stands_at_eV": 0.0, "r2SCAN": {"neighbours_ang": "4 P at 2.551, 3 In at 3.058, 3 In at 3.064", "bader_charge_e": 0.9, "gap_on_a_mesh_that_misses_the_band_edges_eV": 1.61}}, {"height_ang": -7.31, "segregation_energy_eV": {"r2SCAN": 0.536}, "r2SCAN": {"neighbours_ang": "1 In at 2.713, 1 In at 2.758, 1 In at 2.768, 1 In at 2.806, 1 P at 2.850, 1 P at 2.861, 1 P at 2.917, 1 P at 2.928, 1 P at 2.983, 1 P at 2.997", "bader_charge_e": 0.9, "gap_on_a_mesh_that_misses_the_band_edges_eV": 1.6}}], "clean_fault_r2SCAN": {"energy_mJ_per_m2": 8.3, "expansion_along_the_normal_ang": 0.007, "volume_for_each_site_ang3": 26.29}, "perfect_crystal_r2SCAN": {"space_group": "F-43m (216)", "unstrained_cell_to_which_the_indices_refer": {"a_ang": 5.946, "b_ang": 5.946, "c_ang": 5.946, "alpha": 90.0, "beta": 90.0, "gamma": 90.0}, "bulk_modulus_at_fixed_shape_and_sites_GPa": 70, "unstrained_gap_on_its_own_denser_mesh_eV": 0.94}, "structures_r2SCAN": {"about": "The atoms are those nearest the guest, in Å from it, with z along the fault's normal.", "cell_ang": [[12.614, -7.283, 0.0], [0.0, 14.566, 0.0], [0.0, 0.0, 34.347]], "at_a_height_of_-3.01_ang": ["Li 0.000 0.000 0.000", "P 2.080 -1.201 0.849", "P -2.084 -1.200 0.849", "P -0.003 2.405 0.849", "P -0.003 0.003 -2.553", "In 2.160 -1.245 -1.769", "In -2.165 -1.244 -1.769", "In 2.160 1.250 1.776", "In -0.003 2.500 -1.769", "In -0.002 -2.497 1.775", "In -2.165 1.250 1.775"], "at_the_reference": ["Li 0.000 0.000 0.000", "P -0.001 0.000 -2.549", "P 2.081 -1.202 0.854", "P -2.084 -1.202 0.854", "P -0.001 2.405 0.854", "In 2.162 -1.249 -1.764", "In -2.163 -1.248 -1.764", "In -0.001 2.497 -1.764", "In 2.162 1.249 1.775", "In -0.001 -2.497 1.775", "In -2.164 1.249 1.775"]}, "run_times": ["r²SCAN relaxation of the perfect crystal, in VASP (2 atoms): 128 s on 16 vCPUs (AMD EPYC).", "r²SCAN relaxation of a fault, with single points of it and of the perfect crystal, in VASP, 2 runs (20 to 40 atoms): 197 to 671 s each on 32 vCPUs (AMD EPYC).", "a search of a guest's sites and forms on the learned potential PET-MAD (240 atoms): 284 s on 16 vCPUs (AMD EPYC).", "r²SCAN runs of the wide cell without a guest, in VASP, 2 runs (240 atoms): 2,005 to 3,933 s each on 32 vCPUs (AMD EPYC).", "r²SCAN relaxation and single point of a guest at one site, in VASP, 18 runs (241 atoms): 5,762 to 44,423 s each on 32 vCPUs (AMD EPYC, Intel Xeon).", "HSE06 single points on r²SCAN's structures, in VASP, 3 runs (241 atoms): 7,941 to 10,966 s each on 32 vCPUs (AMD EPYC).", "PBEsol search for the perfect crystal's volume, in VASP (2 atoms): 20 s on 16 vCPUs (AMD EPYC).", "PBEsol single points on r²SCAN's structures, in VASP, 3 runs (241 atoms): 743 to 1,406 s each on 32 vCPUs (AMD EPYC, Intel Xeon)."]}